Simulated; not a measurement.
{"material": "P6₃/mmc Hf(0001) on Fm-3m Li₃Sb(111)", "family": "metals on semiconductors and insulators", "design": {"substrate": "Li3Sb", "film": "Hf", "fit": 1}, "method": "One abrupt interface between two stoichiometric slabs in vacuum, at 0 K, with the film strained to the substrate. Indices are on the axes of each space group's standard setting. Each crystal was relaxed beforehand in r²SCAN+rVV10 in VASP. The learned potential PET-MAD ranked its faces and endings, and with D3 chose the arrangement, and but for magnetic metals and some other magnets set the film's thinning and inner displacements and each slab's far face, which DFT holds as they are. r²SCAN+rVV10 in our DFT code (PAW, 480 eV, dipole correction) relaxed up to 6 Å on each side of the interface, and the same atoms of each slab alone, for up to three pairs of endings. The values are those of the pair with the highest work of separation less the cost of its two cuts, which is the potential's less what the bare slabs gain in DFT. Band edges are those of the unstrained bulk crystals in HSE06, plus any spin–orbit shift from r²SCAN in VASP, lined up by the atoms' potentials in each slab's middle, and followed to the interface along any field there.", "check_against_measurements": {"summary": "The barriers were compared with published measurements on 249 pairs, whatever face was measured and with a pair's two barriers related by its measured gap, and were 0.45 eV off for electrons and 0.53 for holes (root mean square), with the largest misses on wide gaps. Their differences between two substrates under one metal beat predicting none, though for electrons only narrowly without the gaps of over 5 eV, but those between two metals on one substrate didn't: they were 0.44 eV off against 0.38, though 70% of those measured at 0.2 eV or more had the right sign. The works were compared with those of 62 pairs, mostly from liquid drops on ceramics or glass and then raised by 28% (the median by which the solid metals' calculated surface energies exceed their liquids' measured surface tensions), and were 0.76 J/m² too high on average, most of all on nitrides, SiC and diamond, and their differences were worse than predicting none (1.04 against 0.54 J/m²). The dipole is unchecked. Where two metals' barriers were calculated to differ by 0.65 eV or more, the measured difference was typically a third of that, so a ranking of metals is the calculation's, and may not hold in real contacts. The 25 electron barriers that were calculated at 0.6 eV or less, with 1.5 eV or more for holes, were 0.5 eV too low on average. About a fifth of the library was added after this comparison: most of its magnets, ordered alloys and semimetals, every crystal of over 24 atoms, and those with Pr, Nd or a noble gas. Eleven electron barriers with those metals, seven of them Cr's, were then 0.77 eV off, or 0.43 without Cr on BN, which was 2.2 eV too low. Three more were stopped unfinished.", "properties": {"electron barrier": {"bar": "missed, with an error in a change of substrate of 0.63 eV, against a bar of 0.40 and 1.31 for predicting no change", "least_change_taken_as_resolved": "0.65 eV"}, "hole barrier": {"bar": "missed, with an error in a change of substrate of 0.80 eV, against a bar of 0.40 and 1.71 for predicting no change", "least_change_taken_as_resolved": "0.8 eV"}}, "failed": {"a barrier's change between two metals on one substrate": "an error of 0.44 eV, against a bar of 0.40 and 0.38 for predicting no change", "work of separation": "an error in a change of 1.04 J/m², against a bar of 0.45 and 0.54 for predicting no change"}}, "known_limit": "Against measurements of liquid metals on crystals with a gap, this method's works of separation did worse than predicting no change. They are those of ideal, clean faces, and can be many times the measured ones, above all on diamond, SiC and nitrides. Our DFT code often warns that a k-mesh, which is shifted off Γ, lacks the crystal's symmetry. For 107 bulk crystals with that warning, the HSE06 gaps were within 0.1 eV of VASP's. Its effect on the slabs is untested.", "warnings": ["Li₃Sb's bare levels, and so the dipole, are those of its partly filled plane, and may be far from a real surface's.", "Nothing tests whether the two crystals would react, or whether this interface could be grown. Other faces, endings or oxygen contents can give very different values."], "caution": "Some of these results are doubtful; see the notes after them.", "substrate": {"formula": "Li3Sb", "space_group": "Fm-3m", "lattice_lengths_A": [6.526, 6.526, 6.526], "face": "(111)", "cells_in_the_ending": 2, "outer_planes_before_relaxing": "Li, Li₂ at 0.9 Å, Sb₂ at 1.9 Å, Li₂ at 2.8 Å", "hse06_gap_eV": 1.03, "r2scan_rvv10_gap_without_spin_orbit_coupling_eV": 1.08, "spin_orbit_coupling_included": true, "bare_ionisation_energy_eV": 3.15, "bare_electron_affinity_eV": 2.12}, "film": {"formula": "Hf", "space_group": "P6_3/mmc", "lattice_lengths_A": [3.183, 3.183, 5.022], "face": "(0001)", "cells_in_the_ending": 1, "outer_planes_before_relaxing": "Hf, Hf at 2.5 Å", "note": "The lattice lengths are the unstrained crystal's, and the bare levels the strained film's.", "bare_work_function_eV": 4.74}, "fit": "9 cells of Hf(0001) on 4 of Li₃Sb(111), with [2-1-10] along [10-1], in 73.8 Å² and 141 atoms; the film is strained by −3.4% and −3.4% in the plane and +1.3% along its normal", "values": {"electron_barrier_eV": -0.15, "hole_barrier_eV": 1.17, "work_of_separation_J_per_m2": 1.41, "shortest_distance_across_A": 2.93, "interface_dipole_eV": 2.77}, "standard_errors": {"electron_barrier_eV": 0.2, "hole_barrier_eV": 0.2, "interface_dipole_eV": 0.2}, "definitions": {"electron_barrier_eV": "The substrate's conduction edge less the Fermi level.", "hole_barrier_eV": "The Fermi level less the substrate's valence edge.", "work_of_separation_J_per_m2": "The energy to part the interface into two relaxed slabs, with the film still strained.", "shortest_distance_across_A": "The shortest distance between an atom of the substrate and one of the film.", "interface_dipole_eV": "How far joining raises the film's levels against the substrate's, from where a common vacuum level puts them.", "standard_errors": "Rough allowances for tied endings, a field in a slab, charge in r²SCAN's bands or a semimetal's gap on the k-mesh. They aren't statistical, and leave out the method's own error."}, "search": ["the learned potential PET-MAD, with D3's dispersion, relaxed 32 placings, and has a work of separation of 1.69 J/m² for this one", "Li₃Sb(111) is made neutral by a partly filled outer plane, and ends, before relaxing and in 2 cells of its face, in Li, Li₂ at 0.9 Å, Sb₂ at 1.9 Å, Li₂ at 2.8 Å", "Hf ends, before relaxing and in one cell of its face, in Hf, Hf at 2.5 Å"], "other_endings": [], "bonding": "shortest distance across 2.93 Å (Hf–Li, the film's atom first); contacts within 1.17 times their covalent radii and 0.7 Å of both atoms' shortest: Hf–Li 32.5 per nm² at 2.93–3.54 Å, Hf–Sb 16.3 per nm² at 3.05–3.60 Å", "structure": {"cell_A": [[-9.229, 0.0, 0.0], [4.614, -7.992, 0.0], [0.0, 0.0, 48.0]], "symbols": "Li Li Li Sb Sb Li Li Li Li Li Li Sb Sb Li Li Li Li Li Li Sb Sb Li Li Li Li Li Li Sb Sb Li Li Li Li Li Li Sb Sb Li Li Li Li Li Li Sb Sb Li Li Li Li Li Li Sb Sb Li Li Li Li Li Li Sb Sb Li Li Li Li Li Li Sb Sb Li Li Li Li Li Li Sb Sb Li Li Li Li Li Li Sb Sb Li Li Li Li Li Li Sb Sb Li Li Li Hf Hf Hf Hf Hf Hf Hf Hf Hf Hf Hf Hf Hf Hf Hf Hf Hf Hf Hf Hf Hf Hf Hf Hf Hf Hf Hf Hf Hf Hf Hf Hf Hf Hf Hf Hf Hf Hf Hf Hf Hf Hf Hf Hf Hf", "substrate_atoms": 96, "positions_from_the_learned_potential_A": [[2.29, -4.01, 7.12], [-4.47, -2.59, 7.54], [-0.17, -2.77, 7.65], [0.05, -5.3, 8.53], [-4.69, -5.37, 8.27], [-6.91, -3.99, 9.56], [-2.35, -4.03, 9.15], [-2.2, -6.62, 10.41], [-0.09, -2.72, 10.36], [0.02, -5.32, 11.32], [-4.63, -5.34, 11.22], [2.31, -4.0, 12.22], [-2.31, -4.0, 12.22], [-2.31, -6.66, 13.17], [-0.0, -2.66, 13.17], [-2.31, -1.33, 14.11], [-4.61, -5.33, 14.11], [2.31, -4.0, 15.05], [-2.31, -4.0, 15.05], [-2.31, -6.66, 15.99], [-0.0, -2.66, 15.99], [-2.31, -1.33, 16.93], [-4.61, -5.33, 16.93], [-6.92, -4.0, 17.88], [-2.31, -4.0, 17.88], [-2.31, -6.66, 18.82], [-0.0, -2.66, 18.82], [-2.31, -1.33, 19.76], [-4.61, -5.33, 19.76], [-6.92, -4.0, 20.7], [-2.31, -4.0, 20.7], [-4.61, -2.66, 21.64], [-0.0, -2.66, 21.64], [-2.31, -1.33, 22.59], [-4.61, -5.33, 22.59], [2.25, -4.02, 23.73], [-2.31, -3.95, 23.47], [-4.74, -2.73, 24.42], [-0.02, -2.69, 24.43], [-2.47, -1.42, 24.96], [-4.62, -6.19, 25.82], [-6.42, -3.72, 26.67], [-2.62, -4.01, 26.04], [-3.85, -2.22, 27.86], [0.8, -2.28, 28.2], [-1.4, -0.82, 27.28], [-3.84, -4.91, 28.31], [-1.52, -3.61, 28.31], [-0.01, -0.01, 7.12], [-2.16, -6.58, 7.54], [2.13, -6.77, 7.65], [-2.26, -1.31, 8.53], [-7.0, -1.38, 8.27], [-4.6, -7.99, 9.56], [-4.65, -0.03, 9.15], [-4.51, -2.62, 10.41], [2.21, -6.72, 10.36], [-2.28, -1.32, 11.32], [-6.93, -1.35, 11.22], [4.61, -7.99, 12.22], [-4.61, 0.0, 12.22], [-4.61, -2.66, 13.17], [2.31, -6.66, 13.17], [0.0, -5.33, 14.11], [-6.92, -1.33, 14.11], [4.61, -7.99, 15.05], [-4.61, 0.0, 15.05], [-4.61, -2.66, 15.99], [2.31, -6.66, 15.99], [0.0, -5.33, 16.93], [-6.92, -1.33, 16.93], [4.61, -7.99, 17.88], [-4.61, 0.0, 17.88], [-4.61, -2.66, 18.82], [2.31, -6.66, 18.82], [0.0, -5.33, 19.76], [-6.92, -1.33, 19.76], [4.61, -7.99, 20.7], [-4.61, 0.0, 20.7], [-2.31, -6.66, 21.64], [2.31, -6.66, 21.64], [0.0, -5.33, 22.59], [-6.92, -1.33, 22.59], [-0.06, -0.03, 23.71], [-4.58, -0.02, 23.47], [-2.27, -6.64, 24.39], [2.28, -6.65, 24.44], [-0.01, -5.34, 25.17], [-7.64, -0.95, 25.79], [-3.82, -7.54, 28.36], [-4.77, -0.25, 26.05], [-1.7, -6.31, 27.17], [3.05, -6.17, 28.2], [0.62, -4.98, 28.18], [-6.16, -0.87, 28.32], [0.74, -7.52, 28.32], [-4.63, -0.9, 40.88], [-6.16, -1.78, 38.41], [-4.62, -0.89, 35.83], [-6.15, -1.83, 33.26], [-4.62, -0.9, 30.83], [-7.71, -0.9, 40.88], [-0.01, -1.78, 38.41], [-7.69, -0.89, 35.83], [-0.04, -1.76, 33.24], [-7.67, -0.88, 30.87], [-1.55, -0.9, 40.88], [-3.08, -1.78, 38.41], [-1.54, -0.89, 35.83], [-3.04, -1.75, 33.24], [-1.51, -0.88, 30.42], [-1.55, -6.23, 40.88], [-3.08, -7.11, 38.41], [-1.54, -6.22, 35.83], [-3.05, -7.09, 33.3], [-1.56, -6.24, 30.33], [-4.63, -6.23, 40.88], [3.07, -7.11, 38.41], [-4.62, -6.22, 35.83], [3.07, -7.15, 33.24], [-4.59, -6.21, 30.86], [1.52, -6.23, 40.88], [-0.01, -7.11, 38.41], [1.54, -6.22, 35.83], [-0.05, -7.09, 33.27], [1.49, -6.23, 30.83], [-3.09, -3.56, 40.88], [-4.62, -4.45, 38.41], [-3.08, -3.56, 35.83], [-4.66, -4.41, 33.25], [-3.08, -3.56, 30.82], [-6.17, -3.56, 40.88], [1.53, -4.45, 38.41], [-6.16, -3.56, 35.83], [1.57, -4.42, 33.23], [-6.19, -3.58, 30.29], [-0.02, -3.56, 40.88], [-1.55, -4.45, 38.41], [-0.0, -3.56, 35.83], [-1.55, -4.49, 33.27], [-0.04, -3.6, 30.83]], "relaxed_positions_A": [[2.29, -4.01, 7.12], [-4.47, -2.59, 7.54], [-0.17, -2.77, 7.65], [0.05, -5.3, 8.53], [-4.69, -5.37, 8.27], [-6.91, -3.99, 9.56], [-2.35, -4.03, 9.15], [-2.2, -6.62, 10.41], [-0.09, -2.72, 10.36], [0.02, -5.32, 11.32], [-4.63, -5.34, 11.22], [2.31, -4.0, 12.22], [-2.31, -4.0, 12.22], [-2.31, -6.66, 13.17], [0.0, -2.66, 13.17], [-2.31, -1.33, 14.11], [-4.61, -5.33, 14.11], [2.31, -4.0, 15.05], [-2.31, -4.0, 15.05], [-2.31, -6.66, 15.99], [0.0, -2.66, 15.99], [-2.31, -1.33, 16.93], [-4.61, -5.33, 16.93], [-6.92, -4.0, 17.88], [-2.31, -4.0, 17.88], [-2.31, -6.66, 18.82], [0.0, -2.66, 18.82], [-2.31, -1.33, 19.76], [-4.61, -5.33, 19.76], [-6.92, -4.0, 20.7], [-2.31, -4.0, 20.7], [-4.61, -2.66, 21.64], [0.0, -2.66, 21.64], [-2.31, -1.33, 22.59], [-4.61, -5.33, 22.59], [2.24, -4.03, 23.63], [-2.3, -3.93, 23.45], [-4.77, -2.74, 24.42], [-0.01, -2.66, 24.44], [-2.44, -1.4, 25.06], [-4.6, -6.28, 25.93], [-6.35, -3.67, 26.76], [-2.67, -4.01, 26.05], [-3.88, -2.23, 27.98], [0.8, -2.28, 28.27], [-1.47, -0.86, 27.49], [-3.85, -4.92, 28.33], [-1.53, -3.63, 28.33], [-0.01, -0.01, 7.12], [-2.16, -6.58, 7.54], [2.13, -6.77, 7.65], [-2.26, -1.31, 8.53], [-7.0, -1.38, 8.27], [-4.6, -7.99, 9.56], [-4.65, -0.03, 9.15], [-4.51, -2.62, 10.41], [2.21, -6.72, 10.36], [-2.28, -1.32, 11.32], [-6.93, -1.35, 11.22], [4.61, -7.99, 12.22], [-4.61, 0.0, 12.22], [-4.61, -2.66, 13.17], [2.31, -6.66, 13.17], [0.0, -5.33, 14.11], [-6.92, -1.33, 14.11], [4.61, -7.99, 15.05], [-4.61, 0.0, 15.05], [-4.61, -2.66, 15.99], [2.31, -6.66, 15.99], [0.0, -5.33, 16.93], [-6.92, -1.33, 16.93], [4.61, -7.99, 17.88], [-4.61, 0.0, 17.88], [-4.61, -2.66, 18.82], [2.31, -6.66, 18.82], [0.0, -5.33, 19.76], [-6.92, -1.33, 19.76], [4.61, -7.99, 20.7], [-4.61, 0.0, 20.7], [-2.31, -6.66, 21.64], [2.31, -6.66, 21.64], [0.0, -5.33, 22.59], [-6.92, -1.33, 22.59], [-0.01, -0.0, 23.61], [-4.56, -0.02, 23.45], [-2.23, -6.61, 24.4], [2.3, -6.66, 24.44], [0.03, -5.29, 25.29], [-7.72, -0.85, 25.92], [-3.84, -7.55, 28.42], [-4.81, -0.28, 26.05], [-1.74, -6.32, 27.19], [3.03, -6.17, 28.26], [0.6, -4.97, 28.24], [-6.19, -0.86, 28.33], [0.7, -7.51, 28.33], [-4.65, -0.9, 40.92], [-6.18, -1.79, 38.45], [-4.64, -0.9, 35.87], [-6.14, -1.87, 33.24], [-4.65, -0.88, 30.86], [-7.73, -0.9, 40.92], [-0.03, -1.79, 38.45], [-7.72, -0.9, 35.87], [-0.06, -1.77, 33.26], [-7.66, -0.88, 30.92], [-1.58, -0.9, 40.92], [-3.11, -1.79, 38.45], [-1.56, -0.9, 35.87], [-3.04, -1.76, 33.22], [-1.52, -0.89, 30.57], [-1.58, -6.23, 40.92], [-3.11, -7.12, 38.45], [-1.56, -6.23, 35.87], [-3.05, -7.1, 33.31], [-1.58, -6.24, 30.39], [-4.65, -6.23, 40.92], [3.05, -7.12, 38.45], [-4.64, -6.23, 35.87], [3.05, -7.17, 33.24], [-4.6, -6.2, 30.91], [1.5, -6.23, 40.92], [-0.03, -7.12, 38.45], [1.51, -6.23, 35.87], [-0.07, -7.11, 33.28], [1.44, -6.23, 30.88], [-3.12, -3.57, 40.92], [-4.65, -4.45, 38.45], [-3.1, -3.56, 35.87], [-4.68, -4.41, 33.25], [-3.1, -3.58, 30.85], [-6.19, -3.57, 40.92], [1.51, -4.45, 38.45], [-6.18, -3.56, 35.87], [1.58, -4.43, 33.23], [-6.2, -3.57, 30.38], [-0.04, -3.57, 40.92], [-1.57, -4.45, 38.45], [-0.03, -3.56, 35.87], [-1.56, -4.51, 33.28], [-0.06, -3.61, 30.88]], "largest_force_eV_per_A": 0.029}, "notes_on_the_results": {"warnings": ["The Fermi level has reached r²SCAN's own conduction band, whose carriers hold it back, so the barriers are less sure. The edges are read just behind the relaxed atoms.", "A negative barrier's size isn't reliable, since the edges were corrected after the charge had settled, and the k-mesh misses the band's extremum. It means that there is little or no barrier, and that the other is about the gap.", "The joined cell has rearranged, moving an atom of Li in Li₃Sb by 2.3 Å, and another search could end elsewhere."]}, "run_times": ["structure search with the learned potential PET-MAD and D3 (141 atoms): 355 s on 16 vCPUs (AMD EPYC).", "r²SCAN+rVV10 potentials and edges of a bulk crystal in our DFT code (4 atoms): 6 s on 16 vCPUs (AMD EPYC).", "HSE06 band edges of a bulk crystal in our DFT code (4 atoms): 6 s on 16 vCPUs (AMD EPYC).", "r²SCAN+rVV10 relaxation of a slab in our DFT code, 3 runs (45 to 141 atoms): 38 to 255 s each on 16 vCPUs (AMD EPYC, Intel Xeon).", "r²SCAN+rVV10 single point of a slab in our DFT code, 3 runs (45 to 141 atoms): 101 to 1,116 s each on 16 vCPUs (AMD EPYC, Intel Xeon)."]}